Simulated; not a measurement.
{"material": "Cmc2₁ Si₂N₂O(010) on P4₁2₁2 TeO₂(101)", "family": "junctions of semiconductors and insulators", "design": {"substrate": "TeO2", "film": "Si2N2O", "fit": 1}, "method": "One abrupt interface between two stoichiometric slabs in vacuum, at 0 K, with the film strained to the substrate. Indices are on the axes of each space group's standard setting. Each crystal was relaxed beforehand in r²SCAN+rVV10 in VASP. The learned potential PET-MAD ranked its faces and endings, and with D3 chose the arrangement, and but for magnetic metals and some other magnets set the film's thinning and inner displacements and each slab's far face, which DFT holds as they are. r²SCAN+rVV10 in our DFT code (PAW, 480 eV, dipole correction) relaxed up to 6 Å on each side of the interface, and the same atoms of each slab alone, for up to three pairs of endings. The values are those of the pair with the highest work of separation less the cost of its two cuts, which is the potential's less what the bare slabs gain in DFT. Band edges are those of the unstrained bulk crystals in HSE06, plus any spin–orbit shift from r²SCAN in VASP, lined up by the atoms' potentials in each slab's middle, and followed to the interface along any field there.", "check_against_measurements": {"summary": "The valence offsets were compared with published measurements on 103 pairs, whatever face was measured, and the conduction offsets on 40, many of them derived from measured gaps. They were 0.91 and 0.93 eV off (root mean square). Half of the valence offsets were within 0.38 eV, but 19 missed by over 1 eV, and the worst by 3.9 eV. Sorted afterwards, those with a face that is said to be made neutral by a partly filled plane, or with a warning of a field, did no better than predicting no change, and those with a gap of over 6 eV were about 1.2 eV off. The work and the dipole are unchecked. About a fifth of the library was added after this comparison: most of its magnets, ordered alloys and semimetals, every crystal of over 24 atoms, and those with Pr, Nd or a noble gas.", "properties": {"valence offset": {"bar": "missed, with a mean error in a change of 0.92 eV, against a bar of 0.35 and 1.76 for predicting no change", "least_change_taken_as_resolved": "0.95 eV"}, "conduction offset": {"bar": "missed, with a mean error in a change of 0.70 eV, against a bar of 0.35 and 1.42 for predicting no change", "least_change_taken_as_resolved": "0.95 eV"}}}, "warnings": ["Nothing tests how far the two crystals would react in time, or whether this interface could be grown. Other faces, endings or oxygen contents can give very different values."], "caution": "Some of these results are doubtful; see the notes after them.", "substrate": {"formula": "TeO2", "space_group": "P4_12_12", "lattice_lengths_A": [4.776, 4.776, 7.6], "face": "(101)", "cells_in_the_ending": 1, "outer_planes_before_relaxing": "TeO₂, TeO at 0.9 Å, O at 1.2 Å, TeO at 1.7 Å", "on_the_relaxed_bare_face": "each element's outermost atom lies at a depth of 0.0 Å for O and 0.1 Å for Te", "hse06_gap_eV": 4.13, "r2scan_rvv10_gap_without_spin_orbit_coupling_eV": 3.46, "spin_orbit_coupling_included": true, "bare_ionisation_energy_eV": 7.07, "bare_electron_affinity_eV": 2.94}, "film": {"formula": "Si2N2O", "space_group": "Cmc2_1", "lattice_lengths_A": [8.874, 5.489, 4.849], "face": "(010)", "cells_in_the_ending": 1, "outer_planes_before_relaxing": "Si₂N₂, O at 0.5 Å, O at 0.9 Å, Si₂N₂ at 1.3 Å", "on_the_relaxed_bare_face": "each element's outermost atom lies at a depth of 0.0 Å for N, 0.1 Å for O and 0.4 Å for Si", "note": "The lattice lengths are the unstrained crystal's, and the bare levels the strained film's.", "hse06_gap_eV": 6.65, "r2scan_rvv10_gap_without_spin_orbit_coupling_eV": 5.54, "spin_orbit_coupling_included": false, "bare_ionisation_energy_eV": 7.94, "bare_electron_affinity_eV": 1.29}, "fit": "1 cell of Si₂N₂O(010) on 1 of TeO₂(101), with [001] along [010], in 42.9 Å² and 130 atoms; the film is strained by +1.1% and −1.5% in the plane and −0.4% along its normal", "values": {"valence_offset_eV": -0.81, "conduction_offset_eV": 1.72, "work_of_separation_J_per_m2": 1.7, "shortest_distance_across_A": 1.59, "interface_dipole_eV": 0.07, "alignment": "straddling (type I), with the lower conduction edge in TeO₂ and the higher valence edge in TeO₂"}, "standard_errors": {}, "definitions": {"valence_offset_eV": "The film's valence edge less the substrate's.", "conduction_offset_eV": "The film's conduction edge less the substrate's.", "work_of_separation_J_per_m2": "The energy to part the interface into two relaxed slabs, with the film still strained.", "shortest_distance_across_A": "The shortest distance between an atom of the substrate and one of the film.", "interface_dipole_eV": "How far joining raises the film's levels against the substrate's, from where a common vacuum level puts them."}, "search": ["the learned potential PET-MAD, with D3's dispersion, relaxed 32 placings of 2 pairs of endings, and has a work of separation of 1.75 J/m² for this one", "TeO₂ ends, before relaxing and in one cell of its face, in TeO₂, TeO at 0.9 Å, O at 1.2 Å, TeO at 1.7 Å", "Si₂N₂O ends, before relaxing and in one cell of its face, in Si₂N₂, O at 0.5 Å, O at 0.9 Å, Si₂N₂ at 1.3 Å"], "other_endings": ["in the same DFT with Si₂N₂O ending in O, Si₂N₂ at 0.4 Å, Si₂N₂ at 1.9 Å, O at 2.3 Å, which ranks 0.27 J/m² behind: valence offset +1.40 eV, conduction offset +3.93 eV, dipole +1.74 eV and work of separation 1.64 J/m², with a bare ionisation energy of 7.41 eV for Si₂N₂O and Si–O nearest across (its joined cell's furthest atom, of O, moved 1.04 Å; less sure, for the start of a reaction or of mixing)"], "bonding": "shortest distance across 1.59 Å (Si–O, the film's atom first); contacts within 1.17 times their covalent radii and 0.7 Å of both atoms' shortest: Si–O 4.7 per nm² at 1.59–1.64 Å, N–Te 2.3 per nm² at 2.09 Å", "structure": {"cell_A": [[4.776, 0.0, 0.0], [0.0, 8.976, 0.0], [0.0, 0.0, 51.84]], "symbols": "Te O O O Te O O Te O O O Te Te O O O Te O O Te O O O Te Te O O O Te O O Te O O O Te Te O O O Te O O Te O O O Te Te O O O Te O O Te O O O Te N N Si Si O O Si Si N N N N Si Si O O Si Si N N N N Si Si O O Si Si N N N N Si Si O O Si Si N N N N Si Si O O Si Si N N N N Si Si O O Si Si N N N N Si Si O O Si Si N N", "substrate_atoms": 60, "positions_from_the_learned_potential_A": [[4.73, 7.47, 6.88], [0.72, 5.41, 7.02], [3.87, 0.23, 6.77], [4.03, 2.97, 7.28], [2.68, 1.7, 7.61], [3.37, 6.71, 7.95], [1.03, 8.15, 8.36], [0.17, 4.39, 8.5], [1.56, 3.12, 8.76], [1.62, 5.57, 9.65], [3.11, 1.05, 9.34], [2.27, 7.32, 9.64], [4.69, 1.4, 10.79], [0.66, 7.74, 10.95], [4.13, 3.18, 11.0], [3.63, 5.8, 11.51], [2.5, 4.29, 11.81], [3.54, 0.51, 12.01], [1.16, 1.86, 12.43], [0.11, 7.05, 12.63], [1.23, 5.57, 12.92], [1.73, 8.14, 13.44], [3.04, 3.69, 13.51], [2.28, 0.96, 13.64], [4.67, 3.95, 14.84], [0.66, 1.22, 14.98], [4.12, 5.74, 15.04], [3.62, 8.32, 15.56], [2.5, 6.83, 15.85], [3.54, 3.05, 16.05], [1.16, 4.4, 16.47], [0.11, 0.62, 16.68], [1.23, 8.11, 16.96], [1.73, 1.71, 17.49], [3.04, 6.23, 17.55], [2.28, 3.5, 17.69], [4.67, 6.49, 18.88], [0.66, 3.76, 19.02], [4.12, 8.29, 19.08], [3.62, 1.88, 19.61], [2.5, 0.4, 19.9], [3.54, 5.59, 20.1], [1.16, 6.94, 20.52], [0.15, 3.15, 20.75], [1.24, 1.63, 21.04], [1.76, 4.19, 21.61], [3.11, 8.83, 21.64], [2.23, 6.05, 21.81], [3.96, 0.04, 23.42], [0.91, 6.29, 23.2], [4.19, 1.88, 23.44], [3.61, 4.53, 23.79], [2.46, 3.09, 24.19], [2.15, 0.25, 24.29], [4.55, 8.68, 25.54], [0.05, 5.66, 25.08], [1.03, 4.03, 25.28], [3.16, 5.46, 26.12], [3.24, 2.58, 25.92], [1.54, 8.76, 26.15], [3.25, 6.59, 45.06], [3.25, 1.39, 45.07], [4.74, 7.0, 44.67], [4.74, 0.97, 44.67], [0.58, 8.48, 44.97], [2.69, 3.99, 44.16], [2.58, 5.59, 43.9], [2.58, 2.38, 43.9], [0.92, 6.03, 43.67], [0.92, 1.94, 43.67], [3.28, 2.08, 42.3], [3.28, 5.9, 42.3], [0.17, 2.42, 42.16], [0.17, 5.56, 42.16], [0.48, 3.99, 41.9], [2.82, 8.48, 41.45], [2.57, 1.08, 41.1], [2.57, 6.9, 41.1], [0.9, 1.44, 40.94], [0.9, 6.53, 40.94], [3.28, 6.55, 39.57], [3.28, 1.43, 39.57], [0.17, 6.91, 39.42], [0.17, 1.07, 39.42], [0.45, 8.48, 39.07], [2.83, 3.99, 38.71], [2.56, 5.56, 38.36], [2.56, 2.42, 38.37], [0.9, 5.92, 38.21], [0.9, 2.06, 38.21], [3.28, 2.06, 36.84], [3.28, 5.92, 36.84], [0.17, 2.42, 36.69], [0.17, 5.56, 36.69], [0.45, 3.99, 36.34], [2.83, 8.48, 35.98], [2.56, 1.07, 35.63], [2.56, 6.91, 35.63], [0.9, 1.43, 35.48], [0.9, 6.55, 35.48], [3.28, 6.55, 34.1], [3.28, 1.43, 34.11], [0.17, 6.91, 33.95], [0.17, 1.07, 33.95], [0.45, 8.48, 33.61], [2.83, 3.99, 33.25], [2.56, 5.56, 32.9], [2.56, 2.42, 32.9], [0.9, 5.92, 32.75], [0.9, 2.06, 32.75], [3.3, 2.05, 31.36], [3.27, 5.95, 31.38], [0.19, 2.43, 31.22], [0.15, 5.56, 31.24], [0.41, 4.0, 30.89], [2.81, 8.5, 30.41], [2.6, 1.11, 30.11], [2.52, 6.91, 30.16], [0.95, 1.51, 29.97], [0.86, 6.52, 30.02], [3.22, 6.47, 28.66], [3.37, 1.51, 28.58], [0.1, 6.8, 28.5], [0.21, 1.06, 28.49], [0.36, 8.42, 28.27], [2.32, 3.92, 28.09], [2.39, 5.45, 27.53], [2.54, 2.48, 27.39], [0.85, 6.06, 27.22], [1.1, 1.57, 27.1]], "relaxed_positions_A": [[4.73, 7.47, 6.88], [0.72, 5.41, 7.02], [3.87, 0.23, 6.77], [4.03, 2.97, 7.28], [2.68, 1.7, 7.61], [3.37, 6.71, 7.95], [1.03, 8.15, 8.36], [0.17, 4.39, 8.5], [1.56, 3.12, 8.76], [1.62, 5.57, 9.65], [3.11, 1.05, 9.34], [2.27, 7.32, 9.64], [4.69, 1.4, 10.79], [0.66, 7.74, 10.95], [4.13, 3.18, 11.0], [3.63, 5.8, 11.51], [2.5, 4.29, 11.81], [3.54, 0.51, 12.01], [1.16, 1.86, 12.43], [0.11, 7.05, 12.63], [1.23, 5.57, 12.92], [1.73, 8.14, 13.44], [3.04, 3.69, 13.51], [2.28, 0.96, 13.64], [4.67, 3.95, 14.84], [0.66, 1.22, 14.98], [4.12, 5.74, 15.04], [3.62, 8.32, 15.56], [2.5, 6.83, 15.85], [3.54, 3.05, 16.05], [1.16, 4.4, 16.47], [0.11, 0.62, 16.68], [1.23, 8.11, 16.96], [1.73, 1.71, 17.49], [3.04, 6.23, 17.55], [2.28, 3.5, 17.69], [4.67, 6.49, 18.88], [0.66, 3.76, 19.02], [4.12, 8.29, 19.08], [3.62, 1.88, 19.61], [2.5, 0.4, 19.9], [3.54, 5.59, 20.1], [1.16, 6.94, 20.52], [0.15, 3.14, 20.73], [1.23, 1.63, 21.03], [1.77, 4.19, 21.58], [3.09, 8.85, 21.64], [2.26, 6.03, 21.76], [3.97, 0.05, 23.4], [0.91, 6.24, 23.17], [4.17, 1.89, 23.44], [3.58, 4.52, 23.74], [2.44, 3.08, 24.17], [2.2, 0.16, 24.28], [4.6, 8.69, 25.52], [0.01, 5.69, 24.92], [1.04, 4.11, 25.2], [3.26, 5.35, 26.14], [3.2, 2.59, 25.9], [1.56, 8.77, 26.18], [3.25, 6.65, 45.04], [3.26, 1.45, 45.04], [4.75, 7.06, 44.65], [4.75, 1.03, 44.65], [0.58, 8.53, 44.95], [2.7, 4.05, 44.14], [2.58, 5.65, 43.87], [2.58, 2.44, 43.87], [0.92, 6.09, 43.65], [0.92, 2.0, 43.65], [3.28, 2.14, 42.28], [3.28, 5.95, 42.28], [0.18, 2.47, 42.14], [0.18, 5.62, 42.14], [0.49, 4.04, 41.87], [2.82, 8.53, 41.43], [2.57, 1.14, 41.08], [2.57, 6.95, 41.08], [0.9, 1.5, 40.92], [0.9, 6.59, 40.92], [3.29, 6.61, 39.55], [3.29, 1.49, 39.55], [0.18, 6.97, 39.4], [0.18, 1.13, 39.4], [0.45, 8.53, 39.05], [2.84, 4.05, 38.69], [2.57, 5.61, 38.34], [2.57, 2.48, 38.34], [0.9, 5.98, 38.19], [0.9, 2.12, 38.19], [3.29, 2.12, 36.82], [3.29, 5.98, 36.82], [0.18, 2.48, 36.67], [0.18, 5.61, 36.66], [0.45, 4.05, 36.32], [2.84, 8.53, 35.96], [2.57, 1.13, 35.61], [2.57, 6.97, 35.61], [0.9, 1.49, 35.46], [0.9, 6.6, 35.46], [3.29, 6.61, 34.08], [3.29, 1.49, 34.08], [0.18, 6.97, 33.93], [0.18, 1.13, 33.93], [0.45, 8.53, 33.58], [2.84, 4.05, 33.22], [2.57, 5.61, 32.87], [2.57, 2.48, 32.87], [0.9, 5.98, 32.72], [0.9, 2.12, 32.72], [3.3, 2.1, 31.35], [3.28, 6.01, 31.36], [0.18, 2.49, 31.2], [0.17, 5.62, 31.21], [0.42, 4.05, 30.87], [2.82, 8.55, 30.35], [2.59, 1.17, 30.08], [2.55, 6.95, 30.11], [0.93, 1.56, 29.95], [0.89, 6.56, 29.98], [3.27, 6.48, 28.62], [3.34, 1.61, 28.56], [0.13, 6.87, 28.45], [0.18, 1.14, 28.46], [0.34, 8.5, 28.25], [2.2, 3.98, 28.07], [2.41, 5.5, 27.47], [2.47, 2.55, 27.37], [0.94, 6.25, 27.11], [1.07, 1.62, 27.07]], "largest_force_eV_per_A": 0.059}, "notes_on_the_results": {"warnings": ["The joined cell has rearranged, moving an atom of O in TeO₂ by 2.2 Å, and another search could end elsewhere.", "The crystals have begun to react or mix, and the values include that. These atoms have lost at least half of their shortest bonds to their own crystal, and are bonded to the other: 1 O of TeO₂ (from Te to Si)."]}, "run_times": ["structure search with the learned potential PET-MAD and D3 (130 atoms): 373 s on 16 vCPUs (Intel Xeon).", "r²SCAN+rVV10 potentials and edges of a bulk crystal in our DFT code, 2 runs (10 to 12 atoms): 5 to 12 s each on 16 vCPUs (AMD EPYC).", "HSE06 band edges of a bulk crystal in our DFT code, 2 runs (10 to 12 atoms): 7 to 10 s each on 16 vCPUs (AMD EPYC).", "r²SCAN+rVV10 relaxation of a slab in our DFT code, 5 runs (60 to 130 atoms): 39 to 297 s each on 16 vCPUs (AMD EPYC, Intel Xeon).", "r²SCAN+rVV10 single point of a slab in our DFT code, 5 runs (60 to 130 atoms): 49 to 190 s each on 16 vCPUs (AMD EPYC, Intel Xeon)."]}